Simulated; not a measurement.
{"material": "Pnnm InS(101) on Fm-3m CsF(110)", "family": "junctions of semiconductors and insulators", "design": {"substrate": "CsF", "film": "InS", "fit": 1}, "method": "One abrupt interface between two stoichiometric slabs in vacuum, at 0 K, with the film strained to the substrate. Indices are on the axes of each space group's standard setting. Each crystal was relaxed beforehand in r²SCAN+rVV10 in VASP. The learned potential PET-MAD ranked its faces and endings, and with D3 chose the arrangement, and but for magnetic metals and some other magnets set the film's thinning and inner displacements and each slab's far face, which DFT holds as they are. r²SCAN+rVV10 in our DFT code (PAW, 480 eV, dipole correction) relaxed up to 6 Å on each side of the interface, and the same atoms of each slab alone, for up to three pairs of endings. The values are those of the pair with the highest work of separation less the cost of its two cuts, which is the potential's less what the bare slabs gain in DFT. Band edges are those of the unstrained bulk crystals in HSE06, plus any spin–orbit shift from r²SCAN in VASP, lined up by the atoms' potentials in each slab's middle, and followed to the interface along any field there.", "check_against_measurements": {"summary": "The valence offsets were compared with published measurements on 103 pairs, whatever face was measured, and the conduction offsets on 40, many of them derived from measured gaps. They were 0.91 and 0.93 eV off (root mean square). Half of the valence offsets were within 0.38 eV, but 19 missed by over 1 eV, and the worst by 3.9 eV. Sorted afterwards, those with a face that is said to be made neutral by a partly filled plane, or with a warning of a field, did no better than predicting no change, and those with a gap of over 6 eV were about 1.2 eV off. The work and the dipole are unchecked. About a fifth of the library was added after this comparison: most of its magnets, ordered alloys and semimetals, every crystal of over 24 atoms, and those with Pr, Nd or a noble gas.", "properties": {"valence offset": {"bar": "missed, with a mean error in a change of 0.92 eV, against a bar of 0.35 and 1.76 for predicting no change", "least_change_taken_as_resolved": "0.95 eV"}, "conduction offset": {"bar": "missed, with a mean error in a change of 0.70 eV, against a bar of 0.35 and 1.42 for predicting no change", "least_change_taken_as_resolved": "0.95 eV"}}}, "known_limit": "Our DFT code often warns that a k-mesh, which is shifted off Γ, lacks the crystal's symmetry. For 107 bulk crystals with that warning, the HSE06 gaps were within 0.1 eV of VASP's. Its effect on the slabs is untested.", "warnings": ["Nothing tests how far the two crystals would react in time, or whether this interface could be grown. Other faces, endings or oxygen contents can give very different values."], "caution": "Some of these results are doubtful; see the notes after them.", "substrate": {"formula": "CsF", "space_group": "Fm-3m", "lattice_lengths_A": [5.951, 5.951, 5.951], "face": "(110)", "cells_in_the_ending": 1, "outer_planes_before_relaxing": "CsF, CsF at 2.1 Å", "on_the_relaxed_bare_face": "each element's outermost atom lies at a depth of 0.0 Å for Cs and 0.2 Å for F", "hse06_gap_eV": 7.35, "r2scan_rvv10_gap_without_spin_orbit_coupling_eV": 6.09, "spin_orbit_coupling_included": true, "bare_ionisation_energy_eV": 6.72, "bare_electron_affinity_eV": -0.63}, "film": {"formula": "InS", "space_group": "Pnnm", "lattice_lengths_A": [4.488, 10.7, 3.954], "face": "(101)", "cells_in_the_ending": 1, "outer_planes_before_relaxing": "In₂, S₄ at 0.4 Å, In₂ at 0.7 Å, In₂ at 3.0 Å", "on_the_relaxed_bare_face": "each element's outermost atom lies at a depth of 0.0 Å for S and 0.3 Å for In", "note": "The lattice lengths are the unstrained crystal's, and the bare levels the strained film's.", "hse06_gap_eV": 1.89, "r2scan_rvv10_gap_without_spin_orbit_coupling_eV": 1.48, "spin_orbit_coupling_included": true, "bare_ionisation_energy_eV": 5.81, "bare_electron_affinity_eV": 3.93}, "fit": "2 cells of InS(101) on 5 of CsF(110), with [10-1] along [001], in 125.2 Å² and 218 atoms; the film is strained by −0.5% and −1.7% in the plane and +0.8% along its normal", "values": {"valence_offset_eV": 3.62, "conduction_offset_eV": -1.83, "work_of_separation_J_per_m2": 0.56, "shortest_distance_across_A": 2.14, "interface_dipole_eV": 2.72, "alignment": "straddling (type I), with the lower conduction edge in InS and the higher valence edge in InS"}, "standard_errors": {}, "definitions": {"valence_offset_eV": "The film's valence edge less the substrate's.", "conduction_offset_eV": "The film's conduction edge less the substrate's.", "work_of_separation_J_per_m2": "The energy to part the interface into two relaxed slabs, with the film still strained.", "shortest_distance_across_A": "The shortest distance between an atom of the substrate and one of the film.", "interface_dipole_eV": "How far joining raises the film's levels against the substrate's, from where a common vacuum level puts them."}, "search": ["the learned potential PET-MAD, with D3's dispersion, relaxed 32 placings, and has a work of separation of 0.56 J/m² for this one", "CsF ends, before relaxing and in one cell of its face, in CsF, CsF at 2.1 Å", "InS ends, before relaxing and in one cell of its face, in In₂, S₄ at 0.4 Å, In₂ at 0.7 Å, In₂ at 3.0 Å"], "other_endings": [], "bonding": "shortest distance across 2.14 Å (In–F, the film's atom first); contacts within 1.17 times their covalent radii and 0.7 Å of both atoms' shortest: In–F 2.4 per nm² at 2.14–2.16 Å, S–Cs 8.0 per nm² at 3.37–3.90 Å, In–Cs 2.4 per nm² at 3.74–4.03 Å", "structure": {"cell_A": [[0.0, 5.951, 0.0], [-21.039, 0.0, 0.0], [0.0, 0.0, 56.0]], "symbols": "Cs F Cs F Cs F Cs F Cs F Cs F Cs F Cs F Cs F Cs F Cs F Cs F Cs F Cs F Cs F Cs F Cs F Cs F Cs F Cs F Cs F Cs F Cs F Cs F Cs F Cs F Cs F Cs F Cs F Cs F Cs F Cs F Cs F Cs F Cs F Cs F Cs F Cs F Cs F Cs F Cs F Cs F Cs F Cs F Cs F In In S S S S In In In In S S S S In In In In S S S S In In In In S S S S In In In In S S S S In In In In S S S S In In In In S S S S In In In In S S S S In In In In S S S S In In In In S S S S In In In In S S S S In In In In S S S S In In In In S S S S In In In In S S S S In In In In S S S S In In In In S S S S In In", "substrate_atoms": 90, "positions_from_the_learned_potential_A": [[-16.83, 0.0, 7.53], [-12.61, 2.97, 7.73], [-14.71, 2.98, 9.65], [-14.73, 0.01, 9.5], [-16.84, 5.95, 11.74], [-16.83, 2.97, 11.8], [-14.73, 2.98, 13.88], [-14.73, 0.0, 13.88], [-16.83, 0.0, 15.98], [-16.83, 2.98, 15.98], [-14.73, 2.98, 18.09], [-14.73, 5.95, 18.09], [-16.83, 5.9, 20.14], [-16.85, 2.94, 20.15], [-14.71, 2.81, 22.28], [-14.82, 5.78, 22.31], [-16.75, 5.42, 24.35], [-15.95, 2.12, 25.07], [-12.62, 0.0, 7.53], [-8.4, 2.97, 7.73], [-10.51, 2.98, 9.65], [-10.53, 0.01, 9.5], [-12.64, 5.95, 11.74], [-12.62, 2.97, 11.8], [-10.52, 2.98, 13.88], [-10.52, 0.0, 13.88], [-12.62, 0.0, 15.98], [-12.62, 2.98, 15.98], [-10.52, 2.98, 18.09], [-10.52, 5.95, 18.09], [-12.62, 0.02, 20.21], [-12.58, 3.0, 20.21], [-10.46, 3.22, 22.24], [-10.47, 0.22, 22.31], [-12.64, 0.09, 24.33], [-12.55, 3.08, 23.92], [-8.42, 0.0, 7.53], [-4.2, 2.97, 7.73], [-6.3, 2.98, 9.65], [-6.32, 0.01, 9.5], [-8.43, 5.95, 11.74], [-8.41, 2.97, 11.8], [-6.31, 2.98, 13.88], [-6.31, 0.0, 13.88], [-8.42, 0.0, 15.98], [-8.42, 2.98, 15.98], [-6.31, 2.98, 18.09], [-6.31, 5.95, 18.09], [-8.4, 0.05, 20.15], [-8.32, 3.01, 20.22], [-6.36, 3.04, 22.38], [-6.42, 0.08, 22.4], [-8.58, 0.66, 24.46], [-7.94, 3.82, 24.97], [-4.21, 0.0, 7.53], [-21.03, 2.97, 7.73], [-2.09, 2.98, 9.65], [-2.11, 0.01, 9.5], [-4.22, 5.95, 11.74], [-4.2, 2.97, 11.8], [-2.1, 2.98, 13.88], [-2.1, 0.0, 13.88], [-4.21, 0.0, 15.98], [-4.21, 2.98, 15.98], [-2.1, 2.98, 18.09], [-2.1, 5.95, 18.09], [-4.22, 0.04, 20.21], [-4.25, 3.03, 20.34], [-2.12, 2.91, 22.46], [-2.21, 5.9, 22.45], [-4.36, 5.55, 24.41], [-4.9, 2.39, 25.02], [-0.0, 0.0, 7.53], [-16.82, 2.97, 7.73], [-18.92, 2.98, 9.65], [-18.94, 0.01, 9.5], [-0.01, 5.95, 11.74], [-21.04, 2.97, 11.8], [-18.93, 2.98, 13.88], [-18.93, 0.0, 13.88], [0.0, 0.0, 15.98], [0.0, 2.98, 15.98], [-18.93, 2.98, 18.09], [-18.93, 5.95, 18.09], [-0.02, 5.87, 20.28], [-0.04, 2.89, 20.31], [-18.89, 2.84, 22.27], [-18.83, 5.84, 22.41], [-21.01, 0.09, 24.49], [-20.92, 3.14, 24.08], [-20.91, 4.71, 48.18], [-2.78, 1.73, 48.18], [-5.46, 5.07, 48.46], [-7.71, 2.09, 48.47], [-2.33, 5.15, 48.3], [-0.32, 2.17, 48.29], [-7.77, 5.61, 48.02], [-5.4, 2.64, 48.02], [-20.92, 1.92, 45.76], [-2.76, 4.89, 45.77], [-5.49, 2.3, 45.41], [-7.67, 5.28, 45.41], [-2.34, 2.36, 45.38], [-0.31, 5.34, 45.37], [-7.89, 2.76, 45.04], [-5.27, 5.73, 45.04], [-21.0, 5.23, 42.81], [-2.7, 2.26, 42.81], [-5.53, 5.57, 42.47], [-7.62, 2.6, 42.47], [-2.38, 5.71, 42.36], [-0.29, 2.72, 42.36], [-7.95, 0.09, 42.02], [-5.21, 3.07, 42.02], [-21.0, 2.63, 39.82], [-2.7, 5.61, 39.82], [-5.53, 2.97, 39.48], [-7.62, 0.0, 39.48], [-2.38, 3.11, 39.37], [-0.29, 0.12, 39.37], [-7.95, 3.44, 39.03], [-5.21, 0.47, 39.03], [-21.0, 0.03, 36.83], [-2.7, 3.01, 36.83], [-5.53, 0.37, 36.49], [-7.62, 3.35, 36.49], [-2.38, 0.51, 36.38], [-0.29, 3.47, 36.38], [-7.95, 0.84, 36.04], [-5.21, 3.82, 36.04], [-21.0, 3.38, 33.84], [-2.7, 0.41, 33.84], [-5.53, 3.72, 33.5], [-7.62, 0.75, 33.5], [-2.38, 3.86, 33.39], [-0.29, 0.87, 33.39], [-7.95, 4.19, 33.05], [-5.21, 1.22, 33.05], [-0.01, 0.79, 30.78], [-2.73, 3.72, 30.86], [-5.54, 1.1, 30.53], [-7.63, 4.06, 30.51], [-2.45, 1.2, 30.5], [-0.32, 4.22, 30.41], [-7.94, 1.54, 29.99], [-5.23, 4.58, 30.05], [-0.15, 3.91, 27.86], [-2.6, 0.97, 27.93], [-5.64, 4.64, 27.5], [-7.36, 1.52, 27.49], [-2.35, 4.57, 27.07], [-0.22, 1.47, 27.64], [-8.04, 3.96, 27.11], [-4.91, 2.25, 27.15], [-10.39, 4.71, 48.18], [-13.3, 1.73, 48.18], [-15.98, 5.07, 48.46], [-18.23, 2.09, 48.47], [-12.85, 5.15, 48.3], [-10.84, 2.17, 48.29], [-18.29, 5.61, 48.02], [-15.92, 2.64, 48.02], [-10.4, 1.92, 45.76], [-13.28, 4.89, 45.77], [-16.01, 2.3, 45.41], [-18.19, 5.28, 45.41], [-12.86, 2.36, 45.38], [-10.83, 5.34, 45.37], [-18.41, 2.76, 45.04], [-15.79, 5.73, 45.04], [-10.48, 5.23, 42.81], [-13.22, 2.26, 42.81], [-16.05, 5.57, 42.47], [-18.14, 2.6, 42.47], [-12.89, 5.71, 42.36], [-10.8, 2.72, 42.36], [-18.47, 0.09, 42.02], [-15.73, 3.07, 42.02], [-10.48, 2.63, 39.82], [-13.22, 5.61, 39.82], [-16.05, 2.97, 39.48], [-18.14, 0.0, 39.48], [-12.89, 3.11, 39.37], [-10.8, 0.12, 39.37], [-18.47, 3.44, 39.03], [-15.73, 0.47, 39.03], [-10.48, 0.03, 36.83], [-13.22, 3.01, 36.83], [-16.05, 0.37, 36.49], [-18.14, 3.35, 36.49], [-12.89, 0.51, 36.38], [-10.8, 3.47, 36.38], [-18.47, 0.84, 36.04], [-15.73, 3.82, 36.04], [-10.48, 3.38, 33.84], [-13.22, 0.41, 33.84], [-16.05, 3.72, 33.5], [-18.14, 0.75, 33.5], [-12.89, 3.86, 33.39], [-10.8, 0.87, 33.39], [-18.47, 4.19, 33.05], [-15.73, 1.22, 33.05], [-10.46, 0.76, 30.79], [-13.14, 3.74, 30.83], [-16.05, 1.14, 30.53], [-18.11, 4.13, 30.47], [-12.89, 1.23, 30.46], [-10.74, 4.2, 30.41], [-18.48, 1.58, 30.11], [-15.64, 4.59, 30.09], [-10.69, 3.94, 27.83], [-13.14, 1.01, 27.92], [-16.12, 4.4, 27.56], [-18.1, 1.35, 27.56], [-13.02, 4.49, 27.46], [-10.81, 1.47, 27.32], [-18.57, 4.78, 27.82], [-15.64, 1.94, 27.16]], "relaxed_positions_A": [[-16.83, 0.0, 7.53], [-12.61, 2.97, 7.73], [-14.71, 2.98, 9.65], [-14.73, 0.01, 9.5], [-16.84, 5.95, 11.74], [-16.83, 2.97, 11.8], [-14.73, 2.98, 13.88], [-14.73, 0.0, 13.88], [-16.83, 0.0, 15.98], [-16.83, 2.98, 15.98], [-14.73, 2.98, 18.09], [-14.73, 5.95, 18.09], [-16.84, 5.91, 20.14], [-16.85, 2.95, 20.13], [-14.74, 2.82, 22.28], [-14.83, 5.8, 22.28], [-16.77, 5.46, 24.32], [-15.95, 2.15, 25.02], [-12.62, 0.0, 7.53], [-8.4, 2.97, 7.73], [-10.51, 2.98, 9.65], [-10.53, 0.01, 9.5], [-12.64, 5.95, 11.74], [-12.62, 2.97, 11.8], [-10.52, 2.98, 13.88], [-10.52, 0.0, 13.88], [-12.62, 0.0, 15.98], [-12.62, 2.98, 15.98], [-10.52, 2.98, 18.09], [-10.52, 5.95, 18.09], [-12.63, 0.02, 20.22], [-12.59, 2.99, 20.19], [-10.44, 3.22, 22.24], [-10.47, 0.24, 22.28], [-12.65, 0.12, 24.3], [-12.57, 3.12, 23.84], [-8.42, 0.0, 7.53], [-4.2, 2.97, 7.73], [-6.3, 2.98, 9.65], [-6.32, 0.01, 9.5], [-8.43, 5.95, 11.74], [-8.41, 2.97, 11.8], [-6.31, 2.98, 13.88], [-6.31, 0.0, 13.88], [-8.42, 0.0, 15.98], [-8.42, 2.98, 15.98], [-6.31, 2.98, 18.09], [-6.31, 5.95, 18.09], [-8.41, 0.05, 20.17], [-8.32, 3.01, 20.2], [-6.36, 3.04, 22.37], [-6.41, 0.09, 22.36], [-8.59, 0.64, 24.44], [-7.93, 3.81, 24.91], [-4.21, 0.0, 7.53], [-21.03, 2.97, 7.73], [-2.09, 2.98, 9.65], [-2.11, 0.01, 9.5], [-4.22, 5.95, 11.74], [-4.2, 2.97, 11.8], [-2.1, 2.98, 13.88], [-2.1, 0.0, 13.88], [-4.21, 0.0, 15.98], [-4.21, 2.98, 15.98], [-2.1, 2.98, 18.09], [-2.1, 5.95, 18.09], [-4.23, 0.04, 20.21], [-4.25, 3.02, 20.3], [-2.14, 2.9, 22.47], [-2.21, 5.89, 22.4], [-4.37, 5.56, 24.39], [-4.88, 2.4, 24.97], [-0.0, 0.0, 7.53], [-16.82, 2.97, 7.73], [-18.92, 2.98, 9.65], [-18.94, 0.01, 9.5], [-0.01, 5.95, 11.74], [-21.04, 2.97, 11.8], [-18.93, 2.98, 13.88], [-18.93, 0.0, 13.88], [0.0, 0.0, 15.98], [0.0, 2.98, 15.98], [-18.93, 2.98, 18.09], [-18.93, 5.95, 18.09], [-0.03, 5.86, 20.29], [-0.04, 2.88, 20.28], [-18.9, 2.83, 22.25], [-18.85, 5.83, 22.36], [-21.03, 0.09, 24.45], [-20.93, 3.14, 24.01], [-20.91, 4.7, 48.14], [-2.79, 1.72, 48.15], [-5.46, 5.06, 48.43], [-7.71, 2.08, 48.43], [-2.33, 5.14, 48.27], [-0.33, 2.16, 48.26], [-7.77, 5.6, 47.98], [-5.41, 2.63, 47.99], [-20.93, 1.91, 45.73], [-2.77, 4.88, 45.74], [-5.49, 2.29, 45.37], [-7.68, 5.27, 45.37], [-2.35, 2.35, 45.34], [-0.31, 5.33, 45.34], [-7.9, 2.75, 45.0], [-5.27, 5.72, 45.0], [-21.0, 5.22, 42.77], [-2.7, 2.25, 42.78], [-5.54, 5.56, 42.43], [-7.62, 2.59, 42.43], [-2.38, 5.7, 42.33], [-0.29, 2.71, 42.33], [-7.96, 0.09, 41.99], [-5.21, 3.06, 41.98], [-21.0, 2.62, 39.78], [-2.7, 5.6, 39.79], [-5.54, 2.96, 39.44], [-7.62, -0.01, 39.44], [-2.38, 3.1, 39.34], [-0.29, 0.11, 39.34], [-7.96, 3.43, 39.0], [-5.21, 0.46, 38.99], [-21.0, 0.02, 36.79], [-2.7, 3.0, 36.8], [-5.54, 0.36, 36.45], [-7.62, 3.34, 36.45], [-2.38, 0.5, 36.35], [-0.29, 3.46, 36.35], [-7.96, 0.83, 36.01], [-5.21, 3.81, 36.01], [-21.0, 3.37, 33.8], [-2.7, 0.4, 33.81], [-5.54, 3.71, 33.46], [-7.62, 0.74, 33.46], [-2.38, 3.85, 33.36], [-0.29, 0.86, 33.36], [-7.96, 4.18, 33.02], [-5.21, 1.21, 33.02], [0.01, 0.78, 30.75], [-2.74, 3.71, 30.83], [-5.54, 1.12, 30.49], [-7.62, 4.07, 30.47], [-2.43, 1.18, 30.49], [-0.33, 4.2, 30.39], [-7.94, 1.56, 29.95], [-5.22, 4.6, 30.01], [-0.15, 3.88, 27.85], [-2.61, 0.95, 27.93], [-5.63, 4.64, 27.46], [-7.35, 1.52, 27.44], [-2.34, 4.57, 27.03], [-0.23, 1.44, 27.61], [-8.03, 3.95, 27.07], [-4.9, 2.26, 27.12], [-10.39, 4.7, 48.14], [-13.31, 1.72, 48.15], [-15.98, 5.06, 48.43], [-18.23, 2.08, 48.43], [-12.85, 5.14, 48.27], [-10.85, 2.16, 48.26], [-18.29, 5.6, 47.98], [-15.93, 2.63, 47.99], [-10.41, 1.91, 45.73], [-13.29, 4.88, 45.74], [-16.01, 2.29, 45.37], [-18.2, 5.27, 45.37], [-12.87, 2.35, 45.34], [-10.83, 5.33, 45.34], [-18.42, 2.75, 45.0], [-15.79, 5.72, 45.0], [-10.48, 5.22, 42.77], [-13.22, 2.25, 42.78], [-16.06, 5.56, 42.43], [-18.14, 2.59, 42.43], [-12.9, 5.7, 42.33], [-10.81, 2.71, 42.33], [-18.47, 0.09, 41.99], [-15.73, 3.06, 41.98], [-10.48, 2.62, 39.78], [-13.22, 5.6, 39.79], [-16.06, 2.96, 39.44], [-18.14, -0.01, 39.44], [-12.9, 3.1, 39.34], [-10.81, 0.11, 39.34], [-18.47, 3.43, 39.0], [-15.73, 0.46, 38.99], [-10.48, 0.02, 36.79], [-13.22, 3.0, 36.8], [-16.06, 0.36, 36.45], [-18.14, 3.34, 36.45], [-12.9, 0.5, 36.35], [-10.81, 3.46, 36.35], [-18.47, 0.83, 36.01], [-15.73, 3.81, 36.01], [-10.48, 3.37, 33.8], [-13.22, 0.4, 33.81], [-16.06, 3.71, 33.46], [-18.14, 0.74, 33.46], [-12.9, 3.85, 33.36], [-10.81, 0.86, 33.36], [-18.47, 4.18, 33.02], [-15.73, 1.21, 33.02], [-10.44, 0.74, 30.78], [-13.15, 3.73, 30.8], [-16.05, 1.15, 30.48], [-18.1, 4.13, 30.44], [-12.88, 1.22, 30.44], [-10.75, 4.18, 30.39], [-18.48, 1.6, 30.05], [-15.62, 4.62, 30.04], [-10.68, 3.95, 27.82], [-13.13, 0.99, 27.91], [-16.13, 4.43, 27.52], [-18.08, 1.37, 27.49], [-13.01, 4.49, 27.42], [-10.81, 1.47, 27.28], [-18.58, 4.81, 27.8], [-15.61, 1.98, 27.13]], "largest_force_eV_per_A": 0.067}, "notes_on_the_results": {"warnings": ["The joined cell has rearranged, moving an atom of F in CsF by 1.4 Å, and another search could end elsewhere."]}, "run_times": ["structure search with the learned potential PET-MAD and D3 (218 atoms): 421 s on 16 vCPUs (AMD EPYC).", "r²SCAN+rVV10 potentials and edges of a bulk crystal in our DFT code, 2 runs (2 to 8 atoms): 6 to 10 s each on 16 vCPUs (AMD EPYC, Intel Xeon).", "HSE06 band edges of a bulk crystal in our DFT code, 2 runs (2 to 8 atoms): 6 to 8 s each on 16 vCPUs (AMD EPYC).", "r²SCAN+rVV10 relaxation of a slab in our DFT code (218 atoms): 860 s on 60 vCPUs (Intel Xeon).", "r²SCAN+rVV10 single point of a slab in our DFT code (218 atoms): 293 s on 60 vCPUs (Intel Xeon).", "r²SCAN+rVV10 relaxation of a slab in our DFT code, 2 runs (90 to 128 atoms): 248 to 281 s each on 16 vCPUs (AMD EPYC, Intel Xeon).", "r²SCAN+rVV10 single point of a slab in our DFT code, 2 runs (90 to 128 atoms): 98 to 209 s each on 16 vCPUs (Intel Xeon)."]}